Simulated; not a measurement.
{"material": "P-3m1 CaZn₂As₂(10-11) on P4₂/mnm MnF₂(100)", "family": "junctions of semiconductors and insulators", "design": {"substrate": "MnF2", "film": "CaZn2As2", "fit": 1}, "method": "One abrupt interface between two stoichiometric slabs in vacuum, at 0 K, with the film strained to the substrate. Indices are on the axes of each space group's standard setting. Each crystal was relaxed beforehand in r²SCAN+rVV10 in VASP. The learned potential PET-MAD ranked its faces and endings, and with D3 chose the arrangement, and but for magnetic metals and some other magnets set the film's thinning and inner displacements and each slab's far face, which DFT holds as they are. r²SCAN+rVV10 in our DFT code (PAW, 480 eV, dipole correction) relaxed up to 6 Å on each side of the interface, and the same atoms of each slab alone, for up to three pairs of endings. The values are those of the pair with the highest work of separation less the cost of its two cuts, which is the potential's less what the bare slabs gain in DFT. Band edges are those of the unstrained bulk crystals in HSE06, plus any spin–orbit shift from r²SCAN in VASP, lined up by the atoms' potentials in each slab's middle, and followed to the interface along any field there.", "check_against_measurements": {"summary": "The valence offsets were compared with published measurements on 103 pairs, whatever face was measured, and the conduction offsets on 40, many of them derived from measured gaps. They were 0.91 and 0.93 eV off (root mean square). Half of the valence offsets were within 0.38 eV, but 19 missed by over 1 eV, and the worst by 3.9 eV. Sorted afterwards, those with a face that is said to be made neutral by a partly filled plane, or with a warning of a field, did no better than predicting no change, and those with a gap of over 6 eV were about 1.2 eV off. The work and the dipole are unchecked. About a fifth of the library was added after this comparison: most of its magnets, ordered alloys and semimetals, every crystal of over 24 atoms, and those with Pr, Nd or a noble gas.", "properties": {"valence offset": {"bar": "missed, with a mean error in a change of 0.92 eV, against a bar of 0.35 and 1.76 for predicting no change", "least_change_taken_as_resolved": "0.95 eV"}, "conduction offset": {"bar": "missed, with a mean error in a change of 0.70 eV, against a bar of 0.35 and 1.42 for predicting no change", "least_change_taken_as_resolved": "0.95 eV"}}}, "warnings": ["HSE06 can miss a magnet's gap by over 1 eV. It makes those of iron(III)'s and chromium(III)'s oxides too wide, and those of manganese(II)'s compounds too narrow.", "Nothing tests how far the two crystals would react in time, or whether this interface could be grown. Other faces, endings or oxygen contents can give very different values."], "substrate": {"formula": "MnF2", "space_group": "P4_2/mnm", "lattice_lengths_A": [4.835, 4.835, 3.29], "face": "(100)", "cells_in_the_ending": 1, "outer_planes_before_relaxing": "F, Mn at 0.9 Å, F at 1.9 Å, F at 2.4 Å", "on_the_relaxed_bare_face": "each element's outermost atom lies at a depth of 0.0 Å for F and 0.9 Å for Mn", "space_group_note": "The group is that without the spins. The cell was relaxed in a magnetic order of lower symmetry.", "hse06_gap_eV": 4.82, "r2scan_rvv10_gap_without_spin_orbit_coupling_eV": 2.88, "spin_orbit_coupling_included": false, "bare_ionisation_energy_eV": 7.56, "bare_electron_affinity_eV": 2.74}, "film": {"formula": "CaZn2As2", "space_group": "P-3m1", "lattice_lengths_A": [4.134, 4.134, 6.963], "face": "(10-11)", "cells_in_the_ending": 1, "outer_planes_before_relaxing": "Zn, CaAs at 0.8 Å, As at 1.2 Å, Zn at 1.9 Å", "on_the_relaxed_bare_face": "each element's outermost atom lies at a depth of 0.0 Å for Zn, 0.1 Å for As and 0.5 Å for Ca", "note": "The lattice lengths are the unstrained crystal's, and the bare levels the strained film's.", "hse06_gap_eV": 1.21, "r2scan_rvv10_gap_without_spin_orbit_coupling_eV": 0.89, "spin_orbit_coupling_included": true, "bare_ionisation_energy_eV": 4.0, "bare_electron_affinity_eV": 2.78}, "fit": "2 cells of CaZn₂As₂(10-11) on 4 of MnF₂(100), with [11-2-3] along [01-2], in 63.6 Å² and 166 atoms; the film is strained by +1.7% and −3.4% in the plane and +0.6% along its normal", "values": {"valence_offset_eV": 2.76, "conduction_offset_eV": -0.84, "work_of_separation_J_per_m2": 0.52, "shortest_distance_across_A": 2.12, "interface_dipole_eV": -0.8, "alignment": "straddling (type I), with the lower conduction edge in CaZn₂As₂ and the higher valence edge in CaZn₂As₂"}, "standard_errors": {}, "definitions": {"valence_offset_eV": "The film's valence edge less the substrate's.", "conduction_offset_eV": "The film's conduction edge less the substrate's.", "work_of_separation_J_per_m2": "The energy to part the interface into two relaxed slabs, with the film still strained.", "shortest_distance_across_A": "The shortest distance between an atom of the substrate and one of the film.", "interface_dipole_eV": "How far joining raises the film's levels against the substrate's, from where a common vacuum level puts them."}, "search": ["the learned potential PET-MAD, with D3's dispersion, relaxed 32 placings, and has a work of separation of 0.65 J/m² for this one", "MnF₂ ends, before relaxing and in one cell of its face, in F, Mn at 0.9 Å, F at 1.9 Å, F at 2.4 Å", "CaZn₂As₂ ends, before relaxing and in one cell of its face, in Zn, CaAs at 0.8 Å, As at 1.2 Å, Zn at 1.9 Å", "the potential has no spin, and was given Zn in place of Mn", "in the search, magnetic MnF₂ kept its bulk's structure throughout"], "other_endings": [], "bonding": "shortest distance across 2.12 Å (Zn–F, the film's atom first); contacts within 1.17 times their covalent radii and 0.7 Å of both atoms' shortest: Ca–F 3.1 per nm² at 2.29–2.32 Å, As–Mn 1.6 per nm² at 2.75 Å, Ca–Mn 1.6 per nm² at 3.57 Å", "magnetism": ["bulk MnF₂ is antiferromagnetic, with 4.6 µB on Mn, which came lowest from 7 collinear starts in VASP's r²SCAN before it was relaxed, by 15 meV for each magnetic atom; longer and non-collinear orders weren't tried, and the real crystal's may differ", "in our DFT code's spheres, which differ from VASP's, its magnetic atoms nearest the interface have 4.0 to 4.1 µB on Mn, against 4.1 µB on Mn at the bare face; inside the slab they have 4.2 µB on Mn", "MnF₂'s cells are counted as magnetic ones, and its slab's moments needn't cancel", "with spins started as in the bulk, the joined cell has 0.0 µB, and its parts 0.0"], "moments_of_the_structures_atoms_bohr_magnetons": [-0.07, -4.18, -0.02, 0.02, 4.2, 0.03, -0.03, -4.2, -0.03, 0.03, 4.2, 0.03, -0.03, -4.2, -0.03, 0.03, 4.2, 0.03, -0.03, -4.22, -0.02, 0.03, 4.14, 0.07, -0.07, -4.18, -0.02, 0.02, 4.2, 0.03, -0.03, -4.2, -0.03, 0.03, 4.2, 0.03, -0.03, -4.2, -0.03, 0.03, 4.2, 0.03, -0.03, -4.2, -0.01, 0.01, 4.13, 0.07, -0.07, -4.18, -0.02, 0.02, 4.2, 0.03, -0.03, -4.2, -0.03, 0.03, 4.2, 0.03, -0.03, -4.2, -0.03, 0.03, 4.19, 0.03, -0.03, -4.17, -0.02, 0.03, 4.01, 0.07, -0.07, -4.18, -0.02, 0.02, 4.2, 0.03, -0.03, -4.2, -0.03, 0.03, 4.2, 0.03, -0.03, -4.2, -0.03, 0.03, 4.19, 0.03, -0.03, -4.18, -0.03, 0.03, 4.12, 0.08, 0.0, -0.0, -0.0, -0.0, -0.0, 0.0, -0.0, 0.0, -0.0, 0.0, 0.0, -0.0, 0.0, 0.0, 0.0, 0.0, -0.0, 0.0, 0.0, 0.0, 0.0, 0.0, 0.0, 0.0, 0.0, 0.0, 0.0, 0.0, 0.0, 0.0, 0.0, 0.01, 0.01, 0.0, 0.0, 0.0, -0.0, -0.0, -0.0, 0.0, 0.0, -0.0, 0.0, 0.0, 0.0, 0.0, 0.0, 0.0, -0.0, 0.0, 0.0, 0.0, 0.0, 0.0, 0.0, 0.0, 0.0, 0.0, 0.0, 0.0, 0.0, 0.0, 0.0, 0.0, 0.0, 0.0, 0.01, 0.0, 0.01, 0.0], "structure": {"cell_A": [[6.579, 4.835, 0.0], [-6.579, 4.835, 0.0], [0.0, 0.0, 56.0]], "symbols": "F Mn F F Mn F F Mn F F Mn F F Mn F F Mn F F Mn F F Mn F F Mn F F Mn F F Mn F F Mn F F Mn F F Mn F F Mn F F Mn F F Mn F F Mn F F Mn F F Mn F F Mn F F Mn F F Mn F F Mn F F Mn F F Mn F F Mn F F Mn F F Mn F F Mn F F Mn F F Mn F Zn As Ca As Zn Zn As Ca As Zn Zn As Ca As Zn Zn As Ca As Zn Zn As Ca As Zn Zn As Ca As Zn Zn As Ca As Zn Zn As Ca As Zn Zn As Ca As Zn Zn As Ca As Zn Zn As Ca As Zn Zn As Ca As Zn Zn As Ca As Zn Zn As Ca As Zn", "substrate_atoms": 96, "positions_from_the_learned_potential_A": [[-3.29, 6.31, 7.42], [-1.64, 7.25, 8.37], [3.29, 3.37, 9.32], [-1.64, 5.78, 9.84], [3.29, 4.84, 10.79], [4.93, 3.89, 11.74], [-3.29, 6.31, 12.26], [-1.64, 7.25, 13.2], [3.29, 3.37, 14.15], [-1.64, 5.78, 14.67], [3.29, 4.84, 15.62], [4.93, 3.89, 16.57], [-3.29, 6.31, 17.09], [-1.64, 7.25, 18.04], [3.29, 3.37, 18.99], [-1.64, 5.78, 19.51], [3.29, 4.84, 20.46], [4.93, 3.89, 21.41], [-3.29, 6.31, 21.93], [-1.64, 7.25, 22.88], [3.29, 3.37, 23.82], [-1.64, 5.78, 24.35], [-3.29, 4.84, 25.29], [4.93, 3.89, 26.24], [-0.0, 1.47, 7.42], [1.64, 2.42, 8.37], [0.0, 3.37, 9.32], [-4.93, 5.78, 9.84], [-0.0, 4.84, 10.79], [1.64, 3.89, 11.74], [0.0, 1.47, 12.26], [1.64, 2.42, 13.2], [0.0, 3.37, 14.15], [-4.93, 5.78, 14.67], [-0.0, 4.84, 15.62], [1.64, 3.89, 16.57], [0.0, 1.47, 17.09], [1.64, 2.42, 18.04], [0.0, 3.37, 18.99], [-4.93, 5.78, 19.51], [0.0, 4.84, 20.46], [1.64, 3.89, 21.41], [-0.0, 1.47, 21.93], [1.64, 2.42, 22.88], [0.0, 3.37, 23.82], [-4.93, 5.78, 24.35], [0.0, 0.0, 25.29], [1.64, 3.89, 26.24], [-0.0, 6.31, 7.42], [1.64, 7.25, 8.37], [-0.0, 8.2, 9.32], [1.64, 5.78, 9.84], [-0.0, 9.67, 10.79], [-4.93, 3.89, 11.74], [-0.0, 6.31, 12.26], [1.64, 7.25, 13.2], [-0.0, 8.2, 14.15], [1.64, 5.78, 14.67], [-0.0, 9.67, 15.62], [-4.93, 3.89, 16.57], [-0.0, 6.31, 17.09], [1.64, 7.25, 18.04], [-0.0, 8.2, 18.99], [1.64, 5.78, 19.51], [0.0, 0.0, 20.46], [-4.93, 3.89, 21.41], [-0.0, 6.31, 21.93], [1.64, 7.25, 22.88], [-0.0, 8.2, 23.82], [1.64, 5.78, 24.35], [0.0, 4.84, 25.29], [-4.93, 3.89, 26.24], [3.29, 6.31, 7.42], [-1.64, 2.42, 8.37], [-3.29, 3.37, 9.32], [4.93, 5.78, 9.84], [-3.29, 4.84, 10.79], [-1.64, 3.89, 11.74], [3.29, 6.31, 12.26], [-1.64, 2.42, 13.2], [-3.29, 3.37, 14.15], [4.93, 5.78, 14.67], [-3.29, 4.84, 15.62], [-1.64, 3.89, 16.57], [3.29, 6.31, 17.09], [-1.64, 2.42, 18.04], [-3.29, 3.37, 18.99], [4.93, 5.78, 19.51], [-3.29, 4.84, 20.46], [-1.64, 3.89, 21.41], [3.29, 6.31, 21.93], [-1.64, 2.42, 22.88], [-3.29, 3.37, 23.82], [4.93, 5.78, 24.35], [3.29, 4.84, 25.29], [-1.64, 3.89, 26.24], [1.49, 7.72, 48.58], [-5.97, 5.11, 48.46], [-3.01, 5.54, 48.11], [-0.05, 5.98, 47.98], [-0.99, 8.07, 47.05], [-5.74, 5.36, 45.95], [-3.33, 5.14, 45.2], [2.95, 3.2, 44.94], [-0.66, 8.52, 44.66], [1.73, 8.3, 43.98], [-3.08, 5.47, 42.71], [2.62, 2.82, 41.99], [-0.98, 8.12, 41.75], [-4.57, 3.75, 41.5], [1.12, 1.1, 40.78], [2.89, 3.11, 39.51], [-1.29, 7.71, 38.79], [1.7, 8.18, 38.55], [1.39, 1.39, 38.3], [-2.78, 5.99, 37.58], [-1.02, 8.0, 36.31], [1.39, 7.77, 35.59], [1.08, 0.98, 35.34], [-2.51, 6.28, 35.1], [-0.11, 6.04, 34.38], [1.66, 8.06, 33.11], [0.8, 0.61, 32.5], [-2.85, 5.91, 32.09], [0.15, 6.35, 31.92], [-0.73, 8.57, 31.3], [1.05, 0.97, 30.05], [-3.21, 5.55, 29.05], [-0.24, 5.96, 29.03], [-0.52, 8.83, 28.9], [-4.73, 3.76, 28.31], [4.78, 5.31, 48.58], [-2.68, 2.69, 48.46], [0.28, 3.13, 48.11], [3.24, 3.56, 47.98], [2.3, 5.65, 47.05], [-2.45, 2.94, 45.95], [-0.04, 2.72, 45.2], [-0.34, 5.62, 44.94], [2.63, 6.1, 44.66], [5.02, 5.88, 43.98], [0.21, 3.06, 42.71], [-0.67, 5.24, 41.99], [2.31, 5.7, 41.75], [-1.28, 1.33, 41.5], [-2.17, 3.51, 40.78], [-0.4, 5.53, 39.51], [2.0, 5.3, 38.79], [4.99, 5.76, 38.55], [-1.9, 3.8, 38.3], [0.51, 3.57, 37.58], [2.27, 5.58, 36.31], [4.68, 5.35, 35.59], [-2.2, 3.4, 35.34], [0.78, 3.86, 35.1], [3.18, 3.62, 34.38], [4.95, 5.64, 33.11], [-2.55, 3.0, 32.4], [0.47, 3.47, 32.13], [3.43, 3.94, 31.9], [2.56, 6.09, 31.1], [-2.25, 3.46, 29.96], [0.12, 3.1, 29.19], [2.98, 3.48, 28.25], [2.74, 6.37, 28.58], [-1.42, 1.36, 28.58]], "relaxed_positions_A": [[-3.29, 6.31, 7.42], [-1.64, 7.25, 8.37], [3.29, 3.37, 9.32], [-1.64, 5.78, 9.84], [3.29, 4.84, 10.79], [4.93, 3.89, 11.74], [-3.29, 6.31, 12.26], [-1.64, 7.25, 13.2], [3.29, 3.37, 14.15], [-1.64, 5.78, 14.67], [3.29, 4.84, 15.62], [4.93, 3.89, 16.57], [-3.29, 6.31, 17.09], [-1.64, 7.25, 18.04], [3.29, 3.37, 18.99], [-1.64, 5.78, 19.51], [3.29, 4.84, 20.46], [4.94, 3.81, 21.32], [-3.26, 6.18, 22.03], [-1.64, 7.25, 22.89], [3.26, 3.58, 23.46], [-1.53, 5.94, 24.54], [-3.23, 4.92, 25.3], [4.46, 3.78, 25.84], [0.0, 1.47, 7.42], [1.64, 2.42, 8.37], [0.0, 3.37, 9.32], [-4.93, 5.78, 9.84], [0.0, 4.84, 10.79], [1.64, 3.89, 11.74], [0.0, 1.47, 12.26], [1.64, 2.42, 13.2], [0.0, 3.37, 14.15], [-4.93, 5.78, 14.67], [0.0, 4.84, 15.62], [1.64, 3.89, 16.57], [0.0, 1.47, 17.09], [1.64, 2.42, 18.04], [0.0, 3.37, 18.99], [-4.93, 5.78, 19.51], [0.0, 4.84, 20.46], [1.63, 3.78, 21.28], [-0.02, 1.4, 21.99], [1.65, 2.36, 22.85], [0.04, 3.49, 23.61], [-4.9, 6.0, 24.56], [-0.14, -0.21, 25.49], [1.86, 3.88, 25.9], [0.0, 6.31, 7.42], [1.64, 7.25, 8.37], [0.0, 8.2, 9.32], [1.64, 5.78, 9.84], [0.0, 9.67, 10.79], [-4.93, 3.89, 11.74], [0.0, 6.31, 12.26], [1.64, 7.25, 13.2], [0.0, 8.2, 14.15], [1.64, 5.78, 14.67], [0.0, 9.67, 15.62], [-4.93, 3.89, 16.57], [0.0, 6.31, 17.09], [1.64, 7.25, 18.04], [0.0, 8.2, 18.99], [1.64, 5.78, 19.51], [0.0, 0.0, 20.46], [-4.94, 3.85, 21.35], [0.01, 6.29, 21.97], [1.6, 7.37, 22.93], [-0.08, 8.39, 23.72], [1.41, 5.96, 24.47], [0.01, 4.56, 25.33], [-4.88, 3.74, 25.77], [3.29, 6.31, 7.42], [-1.64, 2.42, 8.37], [-3.29, 3.37, 9.32], [4.93, 5.78, 9.84], [-3.29, 4.84, 10.79], [-1.64, 3.89, 11.74], [3.29, 6.31, 12.26], [-1.64, 2.42, 13.2], [-3.29, 3.37, 14.15], [4.93, 5.78, 14.67], [-3.29, 4.84, 15.62], [-1.64, 3.89, 16.57], [3.29, 6.31, 17.09], [-1.64, 2.42, 18.04], [-3.29, 3.37, 18.99], [4.93, 5.78, 19.51], [-3.29, 4.84, 20.46], [-1.65, 3.81, 21.32], [3.25, 6.18, 22.13], [-1.64, 2.45, 22.87], [-3.27, 3.53, 23.64], [5.07, 5.95, 24.51], [3.22, 5.09, 24.85], [-1.69, 3.69, 25.84], [1.6, 7.89, 47.98], [-5.85, 5.28, 47.87], [-2.9, 5.71, 47.52], [0.07, 6.15, 47.38], [-0.88, 8.23, 46.46], [-5.62, 5.53, 45.36], [-3.21, 5.31, 44.6], [3.06, 3.37, 44.35], [-0.55, 8.68, 44.06], [1.85, 8.46, 43.39], [-2.97, 5.64, 42.12], [2.73, 2.99, 41.4], [-0.86, 8.29, 41.15], [-4.46, 3.92, 40.91], [1.23, 1.26, 40.19], [3.0, 3.28, 38.92], [-1.17, 7.88, 38.2], [1.81, 8.34, 37.95], [1.51, 1.55, 37.71], [-2.67, 6.15, 36.99], [-0.9, 8.17, 35.72], [1.5, 7.94, 34.99], [1.2, 1.15, 34.75], [-2.4, 6.44, 34.5], [0.01, 6.21, 33.78], [1.77, 8.22, 32.51], [0.9, 0.75, 31.8], [-2.73, 6.06, 31.53], [0.27, 6.53, 31.32], [-0.67, 8.73, 30.68], [1.25, 1.19, 29.36], [-3.03, 5.64, 28.35], [-0.06, 6.18, 28.51], [-0.36, 9.05, 28.2], [-4.56, 3.81, 27.87], [4.89, 5.47, 47.98], [-2.56, 2.86, 47.87], [0.39, 3.29, 47.52], [3.36, 3.73, 47.38], [2.41, 5.82, 46.46], [-2.33, 3.11, 45.36], [0.08, 2.89, 44.6], [-0.23, 5.79, 44.35], [2.74, 6.27, 44.06], [5.14, 6.05, 43.39], [0.32, 3.22, 42.12], [-0.56, 5.41, 41.4], [2.42, 5.87, 41.15], [-1.17, 1.5, 40.91], [-2.06, 3.68, 40.19], [-0.29, 5.7, 38.92], [2.12, 5.46, 38.2], [5.1, 5.93, 37.95], [-1.78, 3.97, 37.71], [0.62, 3.74, 36.99], [2.39, 5.75, 35.72], [4.79, 5.52, 34.99], [-2.09, 3.56, 34.75], [0.89, 4.03, 34.5], [3.3, 3.79, 33.78], [5.06, 5.81, 32.51], [-2.44, 3.15, 31.79], [0.57, 3.63, 31.55], [3.53, 4.07, 31.3], [2.67, 6.22, 30.54], [-2.11, 3.6, 29.39], [0.22, 3.31, 28.54], [3.17, 3.58, 27.76], [2.88, 6.44, 28.06], [-1.3, 1.58, 27.91]], "largest_force_eV_per_A": 0.074}, "run_times": ["structure search with the learned potential PET-MAD and D3 (166 atoms): 278 s on 16 vCPUs (AMD EPYC).", "r²SCAN+rVV10 potentials and edges of a bulk crystal in our DFT code, 2 runs (5 to 6 atoms): 6 to 8 s each on 16 vCPUs (AMD EPYC, Intel Xeon).", "HSE06 band edges of a bulk crystal in our DFT code, 2 runs (5 to 6 atoms): 12 to 20 s each on 16 vCPUs (Intel Xeon).", "r²SCAN+rVV10 relaxation of a slab in our DFT code, 4 runs (70 to 166 atoms): 122 to 3,863 s each on 16 vCPUs (Intel Xeon).", "r²SCAN+rVV10 single point of a slab in our DFT code (166 atoms): 517 s on 60 vCPUs (Intel Xeon).", "r²SCAN+rVV10 single point of a slab in our DFT code, 2 runs (70 to 96 atoms): 108 to 160 s each on 16 vCPUs (AMD EPYC, Intel Xeon)."]}